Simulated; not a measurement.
{"material": "Fm-3m Rb₂O(111) on P-4m2 AlGaAs₂(001) [zincblende (100)]", "family": "junctions of semiconductors and insulators", "design": {"substrate": "AlGaAs2", "film": "Rb2O", "fit": 1}, "method": "One abrupt interface between two stoichiometric slabs in vacuum, at 0 K, with the film strained to the substrate. Indices are on the axes of each space group's standard setting. Each crystal was relaxed beforehand in r²SCAN+rVV10 in VASP. The learned potential PET-MAD ranked its faces and endings, and with D3 chose the arrangement, and but for magnetic metals and some other magnets set the film's thinning and inner displacements and each slab's far face, which DFT holds as they are. r²SCAN+rVV10 in our DFT code (PAW, 480 eV, dipole correction) relaxed up to 6 Å on each side of the interface, and the same atoms of each slab alone, for up to three pairs of endings. The values are those of the pair with the highest work of separation less the cost of its two cuts, which is the potential's less what the bare slabs gain in DFT. Band edges are those of the unstrained bulk crystals in HSE06, plus any spin–orbit shift from r²SCAN in VASP, lined up by the atoms' potentials in each slab's middle, and followed to the interface along any field there.", "check_against_measurements": {"summary": "The valence offsets were compared with published measurements on 103 pairs, whatever face was measured, and the conduction offsets on 40, many of them derived from measured gaps. They were 0.91 and 0.93 eV off (root mean square). Half of the valence offsets were within 0.38 eV, but 19 missed by over 1 eV, and the worst by 3.9 eV. Sorted afterwards, those with a face that is said to be made neutral by a partly filled plane, or with a warning of a field, did no better than predicting no change, and those with a gap of over 6 eV were about 1.2 eV off. The work and the dipole are unchecked. About a fifth of the library was added after this comparison: most of its magnets, ordered alloys and semimetals, every crystal of over 24 atoms, and those with Pr, Nd or a noble gas.", "properties": {"valence offset": {"bar": "missed, with a mean error in a change of 0.92 eV, against a bar of 0.35 and 1.76 for predicting no change", "least_change_taken_as_resolved": "0.95 eV"}, "conduction offset": {"bar": "missed, with a mean error in a change of 0.70 eV, against a bar of 0.35 and 1.42 for predicting no change", "least_change_taken_as_resolved": "0.95 eV"}}}, "warnings": ["Under this face, AlGaAs₂'s ordered cell has planes with unlike shares of Ga and Al, where a random alloy's are alike. So its bare levels and the values belong to this ordering and ending, and needn't be the alloy's.", "AlGaAs₂ is a small ordered cell, which stands for a crystal whose mixed atoms are usually disordered. Its gap and band edges may differ from a random one's by a few tenths of an eV.", "Nothing tests how far the two crystals would react in time, or whether this interface could be grown. Other faces, endings or oxygen contents can give very different values."], "caution": "Some of these results are doubtful; see the notes after them.", "substrate": {"formula": "AlGaAs2", "space_group": "P-4m2", "lattice_lengths_A": [3.996, 3.996, 5.672], "face": "(001)", "cells_in_the_ending": 2, "outer_planes_before_relaxing": "Ga, As₂ at 1.4 Å, Al₂ at 2.8 Å", "on_the_relaxed_bare_face": "each element's outermost atom lies at a depth of 0.0 Å for Ga, 0.1 Å for As and 1.6 Å for Al", "hse06_gap_eV": 1.75, "r2scan_rvv10_gap_without_spin_orbit_coupling_eV": 1.46, "spin_orbit_coupling_included": true, "bare_ionisation_energy_eV": 5.21, "bare_electron_affinity_eV": 3.46}, "film": {"formula": "Rb2O", "space_group": "Fm-3m", "lattice_lengths_A": [6.706, 6.706, 6.706], "face": "(111)", "cells_in_the_ending": 1, "outer_planes_before_relaxing": "Rb, O at 1.0 Å, Rb at 1.9 Å", "on_the_relaxed_bare_face": "each element's outermost atom lies at a depth of 0.0 Å for Rb and 1.1 Å for O", "note": "The lattice lengths are the unstrained crystal's, and the bare levels the strained film's.", "hse06_gap_eV": 2.75, "r2scan_rvv10_gap_without_spin_orbit_coupling_eV": 1.77, "spin_orbit_coupling_included": true, "bare_ionisation_energy_eV": 2.32, "bare_electron_affinity_eV": -0.42}, "fit": "5 cells of Rb₂O(111) on 6 of AlGaAs₂(001), with [1-21] along [010], in 95.8 Å² and 171 atoms; the film is strained by +1.1% and −2.7% in the plane and +1.4% along its normal", "values": {"valence_offset_eV": 0.31, "conduction_offset_eV": 1.3, "work_of_separation_J_per_m2": 0.83, "shortest_distance_across_A": 1.77, "interface_dipole_eV": -2.58, "alignment": "staggered (type II), with the lower conduction edge in AlGaAs₂ and the higher valence edge in Rb₂O"}, "standard_errors": {}, "definitions": {"valence_offset_eV": "The film's valence edge less the substrate's.", "conduction_offset_eV": "The film's conduction edge less the substrate's.", "work_of_separation_J_per_m2": "The energy to part the interface into two relaxed slabs, with the film still strained.", "shortest_distance_across_A": "The shortest distance between an atom of the substrate and one of the film.", "interface_dipole_eV": "How far joining raises the film's levels against the substrate's, from where a common vacuum level puts them."}, "search": ["the learned potential PET-MAD, with D3's dispersion, relaxed 32 placings, and has a work of separation of 0.52 J/m² for this one", "AlGaAs₂(001) is made neutral by a partly filled outer plane, and ends, before relaxing and in 2 cells of its face, in Ga, As₂ at 1.4 Å, Al₂ at 2.8 Å", "Rb₂O ends, before relaxing and in one cell of its face, in Rb, O at 1.0 Å, Rb at 1.9 Å", "AlGaAs₂'s indices are on its ordered cell's axes, and its (001) is the (100) face of its parent zincblende"], "other_endings": [], "bonding": "shortest distance across 1.77 Å (O–Ga, the film's atom first); contacts within 1.17 times their covalent radii and 0.7 Å of both atoms' shortest: O–Ga 1.0 per nm² at 1.77 Å, Rb–As 10.4 per nm² at 3.52–3.85 Å, Rb–Ga 4.2 per nm² at 3.76–3.82 Å", "structure": {"cell_A": [[0.0, 7.992, 0.0], [-11.988, -3.996, 0.0], [0.0, 0.0, 56.0]], "symbols": "Ga As As Al Al As As Ga Ga As As Al Al As As Ga Ga As As Al Al As As Ga Ga As As Al Al As As Ga Ga As As Al Al As As Ga Ga As As Al Al As As Ga Ga As As Al Al As As Ga Ga As As Al Al As As Ga Ga As As Al Al As As Ga Ga As As Al Al As As Ga Ga As As Al Al As As Ga Ga As As Al Al As As Ga Rb O Rb Rb O Rb Rb O Rb Rb O Rb Rb O Rb Rb O Rb Rb O Rb Rb O Rb Rb O Rb Rb O Rb Rb O Rb Rb O Rb Rb O Rb Rb O Rb Rb O Rb Rb O Rb Rb O Rb Rb O Rb Rb O Rb Rb O Rb Rb O Rb Rb O Rb Rb O Rb Rb O Rb Rb O Rb", "substrate_atoms": 96, "positions_from_the_learned_potential_A": [[-7.99, -0.0, 7.38], [-7.99, -2.28, 7.43], [-7.99, 2.28, 7.43], [-9.99, -2.0, 8.92], [-9.99, 1.99, 8.92], [-5.99, 3.99, 10.36], [-10.0, 3.99, 10.36], [-7.99, 0.0, 11.77], [-7.99, 4.0, 11.77], [-7.99, -2.0, 13.19], [-7.99, 2.0, 13.19], [-9.99, -2.0, 14.61], [-9.99, 2.0, 14.61], [-5.99, 4.0, 16.02], [-9.99, 4.0, 16.02], [-7.99, 0.0, 17.44], [-7.99, 4.0, 17.44], [-7.99, -2.0, 18.86], [-7.99, 2.0, 18.86], [-9.99, -2.0, 20.28], [-9.99, 2.0, 20.28], [-5.99, 4.0, 21.69], [-9.99, 4.0, 21.69], [-7.99, 0.0, 23.11], [-7.99, 4.0, 23.08], [-8.0, -2.02, 24.53], [-7.99, 2.03, 24.53], [-10.0, -2.0, 25.94], [-9.99, 1.99, 25.94], [-5.72, 4.03, 27.45], [-10.28, 3.99, 27.44], [-8.0, 3.98, 27.24], [-0.0, 7.99, 7.38], [-11.99, 1.71, 7.43], [-0.0, 2.28, 7.43], [-2.0, 5.99, 8.92], [-2.0, 1.99, 8.92], [-9.98, -0.0, 10.36], [-2.0, 3.99, 10.36], [0.0, 0.0, 11.77], [0.0, 4.0, 11.77], [0.0, 5.99, 13.19], [0.0, 2.0, 13.19], [-2.0, 5.99, 14.61], [-2.0, 2.0, 14.61], [-9.99, 0.0, 16.02], [-2.0, 4.0, 16.02], [0.0, 0.0, 17.44], [0.0, 4.0, 17.44], [0.0, 5.99, 18.86], [0.0, 2.0, 18.86], [-2.0, 5.99, 20.28], [-2.0, 2.0, 20.28], [-9.99, 0.0, 21.69], [-2.0, 4.0, 21.69], [-11.99, 3.99, 23.11], [-0.0, 3.99, 23.07], [-11.99, 1.96, 24.53], [-11.98, -1.97, 24.52], [-1.99, 5.98, 25.94], [-1.98, 2.0, 25.94], [-9.7, -0.01, 27.47], [-2.28, 3.98, 27.47], [-11.99, 0.05, 27.34], [-4.0, 4.0, 7.38], [-4.0, 1.71, 7.43], [-4.0, 6.28, 7.43], [-6.0, 2.0, 8.92], [-5.99, 5.99, 8.92], [-1.99, -0.0, 10.36], [-6.0, -0.0, 10.36], [-4.0, 4.0, 11.77], [-4.0, 0.0, 11.77], [-4.0, 2.0, 13.19], [-4.0, 5.99, 13.19], [-5.99, 2.0, 14.61], [-5.99, 5.99, 14.61], [-2.0, 0.0, 16.02], [-5.99, 0.0, 16.02], [-4.0, 4.0, 17.44], [-4.0, 0.0, 17.44], [-4.0, 2.0, 18.86], [-4.0, 5.99, 18.86], [-5.99, 2.0, 20.28], [-5.99, 5.99, 20.28], [-2.0, 0.0, 21.69], [-5.99, 0.0, 21.69], [-4.0, 4.0, 23.11], [-3.99, 0.0, 23.08], [-3.99, 1.98, 24.53], [-4.0, 6.03, 24.53], [-5.99, 2.02, 25.94], [-6.0, -1.97, 25.93], [-1.71, -0.0, 27.44], [-6.26, 0.03, 27.45], [-3.98, -0.02, 27.23], [-7.15, -2.26, 48.62], [-4.76, -0.86, 47.43], [-4.75, 4.44, 46.47], [-4.76, -0.83, 44.49], [-4.76, 4.52, 43.49], [-7.15, -2.15, 42.51], [-4.76, 4.52, 40.55], [-7.15, -2.14, 39.57], [-4.76, -0.81, 38.58], [-7.15, -2.14, 36.62], [-4.76, -0.81, 35.64], [-4.73, 4.54, 34.56], [-4.73, -0.69, 32.55], [-4.77, 4.6, 31.76], [-7.09, -1.91, 30.4], [-11.94, -2.26, 48.62], [-9.56, -0.86, 47.43], [-9.55, 4.44, 46.47], [-9.55, -0.83, 44.49], [-9.55, 4.52, 43.49], [-11.95, -2.15, 42.51], [-9.55, 4.52, 40.55], [-11.95, -2.14, 39.57], [-9.55, -0.81, 38.58], [-11.95, -2.14, 36.62], [-9.55, -0.81, 35.64], [-9.54, 4.55, 34.59], [-9.57, -0.76, 32.49], [-9.58, 4.55, 31.8], [-11.98, -2.14, 30.4], [-9.55, 1.74, 48.62], [-7.16, 3.13, 47.43], [-7.15, 0.45, 46.47], [-7.15, 3.16, 44.49], [-7.15, 0.52, 43.49], [-9.55, 1.85, 42.51], [-7.15, 0.52, 40.55], [-9.55, 1.85, 39.57], [-7.15, 3.18, 38.58], [-9.55, 1.86, 36.62], [-7.15, 3.19, 35.64], [-7.18, 0.55, 34.55], [-7.16, 3.31, 32.57], [-7.17, 0.6, 31.75], [-9.54, 2.0, 30.48], [-4.75, 1.74, 48.62], [-2.37, 3.13, 47.43], [-2.36, 0.45, 46.47], [-2.36, 3.16, 44.49], [-2.36, 0.52, 43.49], [-4.76, 1.85, 42.51], [-2.36, 0.52, 40.55], [-4.76, 1.85, 39.57], [-2.36, 3.18, 38.58], [-4.76, 1.86, 36.62], [-2.36, 3.19, 35.64], [-2.36, 0.55, 34.58], [-2.35, 3.25, 32.51], [-2.32, 0.56, 31.78], [-4.83, 2.09, 30.4], [-2.35, 5.74, 48.62], [-11.96, 3.13, 47.43], [-11.95, 0.45, 46.47], [-11.95, 3.16, 44.49], [-11.95, 0.52, 43.49], [-2.36, 5.85, 42.51], [-11.95, 0.52, 40.55], [-2.36, 5.85, 39.57], [-11.95, 3.18, 38.58], [-2.36, 5.85, 36.62], [-11.95, 3.19, 35.64], [-11.95, 0.51, 34.56], [-11.92, 3.24, 32.61], [-11.97, 0.56, 31.72], [-2.31, 6.01, 30.47]], "relaxed_positions_A": [[-7.99, -0.0, 7.38], [-7.99, -2.28, 7.43], [-7.99, 2.28, 7.43], [-9.99, -2.0, 8.92], [-9.99, 1.99, 8.92], [-5.99, 3.99, 10.36], [-10.0, 3.99, 10.36], [-7.99, 0.0, 11.77], [-7.99, 4.0, 11.77], [-7.99, -2.0, 13.19], [-7.99, 2.0, 13.19], [-9.99, -2.0, 14.61], [-9.99, 2.0, 14.61], [-5.99, 4.0, 16.02], [-9.99, 4.0, 16.02], [-7.99, 0.0, 17.44], [-7.99, 4.0, 17.44], [-7.99, -2.0, 18.86], [-7.99, 2.0, 18.86], [-9.99, -2.0, 20.28], [-9.99, 2.0, 20.28], [-5.99, 4.0, 21.69], [-9.99, 4.0, 21.69], [-7.99, 0.0, 23.12], [-8.0, 4.01, 23.12], [-8.03, -1.99, 24.56], [-8.02, 2.01, 24.55], [-10.08, -1.91, 26.0], [-10.04, 1.89, 25.99], [-5.74, 4.03, 27.45], [-10.31, 3.98, 27.4], [-8.04, 4.02, 27.3], [-0.0, 7.99, 7.38], [-11.99, 1.71, 7.43], [-0.0, 2.28, 7.43], [-2.0, 5.99, 8.92], [-2.0, 1.99, 8.92], [-9.98, -0.0, 10.36], [-2.0, 3.99, 10.36], [0.0, 0.0, 11.77], [0.0, 4.0, 11.77], [0.0, 5.99, 13.19], [0.0, 2.0, 13.19], [-2.0, 5.99, 14.61], [-2.0, 2.0, 14.61], [-9.99, 0.0, 16.02], [-2.0, 4.0, 16.02], [0.0, 0.0, 17.44], [0.0, 4.0, 17.44], [0.0, 5.99, 18.86], [0.0, 2.0, 18.86], [-2.0, 5.99, 20.28], [-2.0, 2.0, 20.28], [-9.99, 0.0, 21.69], [-2.0, 4.0, 21.69], [-11.99, 3.98, 23.12], [-0.0, 3.99, 23.09], [-11.99, 1.97, 24.51], [-11.99, -1.98, 24.49], [-1.94, 5.89, 26.0], [-1.91, 2.09, 26.01], [-9.82, -0.01, 27.54], [-2.16, 3.99, 27.55], [-11.98, 0.33, 28.65], [-4.0, 4.0, 7.38], [-4.0, 1.71, 7.43], [-4.0, 6.28, 7.43], [-6.0, 2.0, 8.92], [-5.99, 5.99, 8.92], [-1.99, -0.0, 10.36], [-6.0, -0.0, 10.36], [-4.0, 4.0, 11.77], [-4.0, 0.0, 11.77], [-4.0, 2.0, 13.19], [-4.0, 5.99, 13.19], [-5.99, 2.0, 14.61], [-5.99, 5.99, 14.61], [-2.0, 0.0, 16.02], [-5.99, 0.0, 16.02], [-4.0, 4.0, 17.44], [-4.0, 0.0, 17.44], [-4.0, 2.0, 18.86], [-4.0, 5.99, 18.86], [-5.99, 2.0, 20.28], [-5.99, 5.99, 20.28], [-2.0, 0.0, 21.69], [-5.99, 0.0, 21.69], [-3.99, 4.0, 23.12], [-3.98, 0.01, 23.12], [-3.95, 2.01, 24.57], [-3.96, 6.0, 24.55], [-5.99, 2.03, 25.93], [-5.99, -1.96, 25.93], [-1.67, -0.01, 27.4], [-6.24, 0.04, 27.45], [-3.95, 0.03, 27.29], [-7.16, -2.26, 48.5], [-4.77, -0.87, 47.31], [-4.76, 4.44, 46.35], [-4.76, -0.83, 44.37], [-4.76, 4.52, 43.37], [-7.16, -2.15, 42.38], [-4.76, 4.52, 40.42], [-7.16, -2.14, 39.44], [-4.76, -0.82, 38.46], [-7.16, -2.14, 36.5], [-4.76, -0.81, 35.52], [-4.71, 4.53, 34.52], [-4.78, -0.66, 32.62], [-4.7, 4.58, 31.73], [-7.1, -1.88, 30.36], [-11.95, -2.26, 48.5], [-9.57, -0.87, 47.31], [-9.56, 4.44, 46.35], [-9.56, -0.83, 44.37], [-9.56, 4.52, 43.37], [-11.96, -2.15, 42.38], [-9.56, 4.52, 40.42], [-11.96, -2.14, 39.44], [-9.56, -0.82, 38.46], [-11.96, -2.14, 36.5], [-9.56, -0.81, 35.52], [-9.57, 4.54, 34.54], [-9.62, -0.78, 32.33], [-9.68, 4.53, 31.75], [-11.96, -2.63, 30.19], [-9.55, 1.74, 48.5], [-7.17, 3.13, 47.31], [-7.16, 0.44, 46.35], [-7.16, 3.16, 44.37], [-7.16, 0.52, 43.37], [-9.56, 1.85, 42.38], [-7.16, 0.52, 40.42], [-9.56, 1.85, 39.44], [-7.16, 3.18, 38.46], [-9.56, 1.85, 36.5], [-7.16, 3.18, 35.52], [-7.21, 0.53, 34.52], [-7.14, 3.33, 32.61], [-7.23, 0.58, 31.74], [-9.2, 2.08, 30.3], [-4.76, 1.74, 48.5], [-2.37, 3.13, 47.31], [-2.36, 0.44, 46.35], [-2.37, 3.16, 44.37], [-2.36, 0.52, 43.37], [-4.76, 1.85, 42.38], [-2.37, 0.52, 40.42], [-4.76, 1.85, 39.44], [-2.37, 3.18, 38.46], [-4.76, 1.85, 36.5], [-2.36, 3.18, 35.52], [-2.35, 0.55, 34.54], [-2.3, 3.22, 32.34], [-2.24, 0.54, 31.76], [-4.81, 2.13, 30.35], [-2.36, 5.73, 48.5], [-11.96, 3.13, 47.31], [-11.95, 0.44, 46.35], [-11.96, 3.16, 44.37], [-11.96, 0.52, 43.37], [-2.37, 5.84, 42.38], [-11.96, 0.52, 40.42], [-2.36, 5.85, 39.44], [-11.96, 3.18, 38.46], [-2.37, 5.85, 36.5], [-11.96, 3.18, 35.52], [-11.95, 0.51, 34.67], [-11.95, 3.11, 32.51], [-11.97, 0.62, 30.4], [-2.73, 6.09, 30.31]], "largest_force_eV_per_A": 0.022}, "notes_on_the_results": {"known_limit": "Our DFT code often warns that a k-mesh, which is shifted off Γ, lacks the crystal's symmetry. For 107 bulk crystals with that warning, the HSE06 gaps were within 0.1 eV of VASP's. Its effect on the slabs is untested. ", "warnings": ["AlGaAs₂'s bare levels, and so the dipole, are those of its partly filled plane, and may be far from a real surface's. So may the line-up, where the crystals hardly bond.", "Alone, the slab of Rb₂O has states deep in its gap, as a face that isn't fully reconstructed does. Its bare levels, the dipole and the work may therefore be far from a real surface's, and so may the line-up where the crystals hardly bond.", "The joined cell has rearranged, moving an atom of Ga in AlGaAs₂ by 1.5 Å, and another search could end elsewhere.", "Alone, the slab of AlGaAs₂ has rearranged, moving an atom of Ga by 1.2 Å, much as in the joined cell. Its bare levels are that slab's, and the work is measured against it."]}, "run_times": ["structure search with the learned potential PET-MAD and D3 (171 atoms): 458 s on 16 vCPUs (AMD EPYC).", "r²SCAN+rVV10 potentials and edges of a bulk crystal in our DFT code, 2 runs (3 to 4 atoms): 7 to 9 s each on 16 vCPUs (Intel Xeon).", "HSE06 band edges of a bulk crystal in our DFT code, 2 runs (3 to 4 atoms): 5 to 9 s each on 16 vCPUs (AMD EPYC).", "r²SCAN+rVV10 relaxation of a slab in our DFT code, 3 runs (75 to 171 atoms): 35 to 1,301 s each on 16 vCPUs (AMD EPYC, Intel Xeon).", "r²SCAN+rVV10 single point of a slab in our DFT code, 3 runs (75 to 171 atoms): 61 to 563 s each on 16 vCPUs (Intel Xeon)."]}